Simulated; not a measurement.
{"series": "Thermal ALD from Ni(EtCp)2 and AlI3 and then H2", "what_changes": "the film or its face", "about": "These values are gathered from the members' own records, and the series may have further members that aren't given here. A pair of members is compared in the methods that have both. The methods disagree on it if two put it in opposite orders, each by more than any stated margin, and it's otherwise too close to tell if one is within that margin. Signs are counted likewise. A percentage is null where the mean size is within the margin. Agreement between methods doesn't show that they're right.", "quantities": [{"quantity": "the lowest temperature at which one dose of the precursor by itself leaves a C atom a nm² in broken ligands, in K", "methods_and_checks": ["Our own mean-field simulations of thermal ALD on one face of the film, every 25 °C from 50 to 650 °C, with rate constants from plane-wave DFT: rev-vdW-DF2's structures and vibrations, and each functional's single points. Doses are 10 Pa of the precursor for 2 s and 100 Pa of each co-reactant for 10 s. optB88-vdW is close kin to rev-vdW-DF2, and RPBE has no dispersion, which can give a molecule a false barrier to landing. The model has only the film's own surface and buries free carbon only where a quantity says so, so it can miss the decomposition that ends a real window. It assumes that by-products never return, so that an uphill cycle can run, that a dose of Si or B limits itself, and that just one layer of a compound film can react in a cycle, and mixes freely. It also assumes that H and a co-reactant's own species don't crowd the precursor's, though in DFT's layers they do. Many windows rest on that, so a note gives rev-vdW-DF2's value with shared crowding where it differs. Each cycle has its own list of steps, whose choice can change a carbon-bearing precursor's growth hundreds of times, and decide whether there is any. A full layer can jam, since a step's products need their whole size in it, which can give a false lack of growth. Growth can be very sensitive to those sizes: making one residue 7% smaller cut one cycle's a hundredfold, and giving fragments that differ only in H their own sizes, in place of one, moved some onsets by over 200 K, in several functionals alike. Growth counts as the film's where it's near its composition, the precursor doesn't go on depositing with its residues, and no one foreign solid stays favoured, with over one atom a nm² of its foreign elements on the face, through all the doses (in unlimited growth, the precursor's) of the last cycle, or of most of the last ones where they swing. One usually is after some dose, so a real film may be impure. Growth doesn't count as self-limited where a longer dose of the precursor, or of a co-reactant with Al or Zn, was found to raise the deposit steeply, to several layers. All four functionals put every checked deposition from a halide, a carbonyl or RuO4 too far uphill, by about half of its enthalpy's mean size, so a lack of growth, or etching, may be false even where they agree. This model missed our pass mark against published processes (70% of each outcome right, and temperatures within 50 K, better than guessing their median and 75% in order). So did an earlier version, whose cases guided its changes. It ran at its own doses, on flat faces, and is fitted to no case, but wasn't built blind to any. Growth counted, self-limited or not, at any temperature that the paper tried, unless one foreign solid stayed favoured. The figures are rev-vdW-DF2's. Its new cases are too few for a pass. Of 6 processes that grew the metal, it grew it in 3, but all of those are just old cases with one more dose. In 6 that grew an oxide or a nitride, it grew no metal, but nothing else either. For 7 precursors, its temperatures of decomposition were a mean 219 K from the published ones (42% of the absolute temperature; +162 K with its sign), or 120 K (23%; +40 K) if their carbon can become graphite, against 85 K for guessing their median. Many of the published ones are only upper bounds, and one is disputed. On the old cases, which are no test of the changes, it grew the metal in 19 of the 24 that did (RPBE in 4, and rev-vdW-DF2 in 2 if every adsorbate crowds every other), and wrongly in 3 of the 11 that didn't. It was off by 78 K (16%; +58 K) in 18 lowest reported temperatures of growth, against 47 K for guessing, and by 267 K (50%; +255 K) in 8 of decomposition, or 126 K (24%; +37 K) with graphite, against 86 K. Temperatures outside 50 to 650 °C count as those ends, and without graphite 9 of the 15 precursors didn't decompose below 650 °C. Most of the processes that grew the metal burn the ligands of Ru, Rh or Ir, and none confirms the model's growth from a chloride, or of a silicide or an aluminide. The model also missed our pass mark on published processes for Co, Cu, Ni, Pt, W and four nitrides, with no silicide or aluminide among them. They were listed beforehand, but the model was then changed after runs on closely related cycles, and a few weren't calculated. In rev-vdW-DF2 it grew the metal in 13 of 15 that did (7 if every adsorbate crowds every other, and 4 in RPBE), though two of those were only a Cu precursor's own decomposition. The count stayed at 13 until more of nitrogen's steps were added, which made it 14, but that came after these results had been seen, so the gain is no test. It grew the metal in just 2 of 12 more that had been set aside as poorer tests. It grew a conducting nitride in 2 of 10 that did, and only from 450 °C. Of 28 that gave an oxide, another nitride or nothing, it wrongly grew the conductor in 11 (4 with that crowding), and nothing in 14. With O₂ or O₃ as the only co-reactant, all 12 processes of Co, Cu, Ni and W really gave oxides, but it gave the metal in 7. It was off by a mean 122 K (23% of the absolute temperature; +89 K with its sign) in 11 lowest reported temperatures of growth, most of all on the nitrides, against 79 K for guessing their median. In 11 temperatures of decomposition, many only bounds and none on Cu or Ni, it was off by 264 K (51%; +264 K), or 135 K (26%; +84 K) with graphite, against 66 K. Those figures count as 650 °C the 2 that didn't grow below that, and the 7 that didn't decompose (1 with graphite)."], "members": [{"member": "NiAl(100)", "note": "Perhaps lower in rev-vdW-DF2, r²SCAN+rVV10, optB88-vdW and RPBE. The precursor's carbon has no sink in the model's main runs, so any that stays shuts the face, and limits the growth by assumption. A lack of deposition by the precursor alone, or a window's upper end, is therefore no sign that it's stable. In the other limit, if its carbon can also become graphite with no barrier, which may be too easy, the precursor alone first goes on depositing at 400 °C in rev-vdW-DF2. Only bare C atoms and chains become graphite, so any other fragments can jam the face, and delay that by over 100 K.", "rev-vdW-DF2": 323.0, "r²SCAN+rVV10": 323.0, "optB88-vdW": 323.0, "RPBE": 323.0}, {"member": "NiAl(110)", "note": "None up to 923 K in rev-vdW-DF2 and RPBE. Perhaps lower in r²SCAN+rVV10. Any metal from the precursor by itself grows at this compound face's rates, though it would soon cover the face, so such growth may be false. The precursor's carbon has no sink in the model's main runs, so any that stays shuts the face, and limits the growth by assumption. A lack of deposition by the precursor alone, or a window's upper end, is therefore no sign that it's stable. In the other limit, if its carbon can also become graphite with no barrier, which may be too easy, the precursor alone first goes on depositing at 225 °C in rev-vdW-DF2. Only bare C atoms and chains become graphite, so any other fragments can jam the face, and delay that by over 100 K.", "r²SCAN+rVV10": 323.0, "optB88-vdW": 498.0}, {"member": "Ni₂Al₃(10-11)", "note": "None up to 923 K in RPBE. Perhaps lower in rev-vdW-DF2 and optB88-vdW. The precursor's carbon has no sink in the model's main runs, so any that stays shuts the face, and limits the growth by assumption. A lack of deposition by the precursor alone, or a window's upper end, is therefore no sign that it's stable. In the other limit, if its carbon can also become graphite with no barrier, which may be too easy, the precursor alone first goes on depositing at 400 °C in rev-vdW-DF2. Only bare C atoms and chains become graphite, so any other fragments can jam the face, and delay that by over 100 K.", "rev-vdW-DF2": 323.0, "r²SCAN+rVV10": 348.0, "optB88-vdW": 323.0}], "agreement": {"margin": 25.0, "all methods but RPBE": {"on_each_member's_sign": {"agree": 3, "disagree": 0}, "on_each_pair's_order": {"agree": 0, "disagree": 0, "too_close_to_tell": 3}}, "all methods": {"on_each_member's_sign": {"agree": 3, "disagree": 0}, "on_each_pair's_order": {"agree": 0, "disagree": 0, "too_close_to_tell": 3}}, "optB88-vdW against r²SCAN+rVV10": {"on_each_member's_sign": {"agree": 3, "disagree": 0}, "on_each_pair's_order": {"agree": 0, "disagree": 0, "too_close_to_tell": 3}, "mean_difference": 50.0, "mean_absolute_difference_as_percent_of_the_mean_size": 20.1, "mean_absolute_difference_in_changes_between_members_as_percent_of_their_mean_size": null}, "rev-vdW-DF2 against r²SCAN+rVV10": {"on_each_member's_sign": {"agree": 2, "disagree": 0}, "on_each_pair's_order": {"agree": 0, "disagree": 0, "too_close_to_tell": 1}, "mean_difference": -12.5, "mean_absolute_difference_as_percent_of_the_mean_size": 3.7, "mean_absolute_difference_in_changes_between_members_as_percent_of_their_mean_size": null}}}, {"quantity": "the lowest temperature at which the precursor by itself goes on depositing if its carbon can also become graphite with no barrier, in K", "methods_and_checks": ["Our own mean-field simulations of thermal ALD on one face of the film, every 25 °C from 50 to 650 °C, with rate constants from plane-wave DFT: rev-vdW-DF2's structures and vibrations, and each functional's single points. Doses are 10 Pa of the precursor for 2 s and 100 Pa of each co-reactant for 10 s. optB88-vdW is close kin to rev-vdW-DF2, and RPBE has no dispersion, which can give a molecule a false barrier to landing. The model has only the film's own surface and buries free carbon only where a quantity says so, so it can miss the decomposition that ends a real window. It assumes that by-products never return, so that an uphill cycle can run, that a dose of Si or B limits itself, and that just one layer of a compound film can react in a cycle, and mixes freely. It also assumes that H and a co-reactant's own species don't crowd the precursor's, though in DFT's layers they do. Many windows rest on that, so a note gives rev-vdW-DF2's value with shared crowding where it differs. Each cycle has its own list of steps, whose choice can change a carbon-bearing precursor's growth hundreds of times, and decide whether there is any. A full layer can jam, since a step's products need their whole size in it, which can give a false lack of growth. Growth can be very sensitive to those sizes: making one residue 7% smaller cut one cycle's a hundredfold, and giving fragments that differ only in H their own sizes, in place of one, moved some onsets by over 200 K, in several functionals alike. Growth counts as the film's where it's near its composition, the precursor doesn't go on depositing with its residues, and no one foreign solid stays favoured, with over one atom a nm² of its foreign elements on the face, through all the doses (in unlimited growth, the precursor's) of the last cycle, or of most of the last ones where they swing. One usually is after some dose, so a real film may be impure. Growth doesn't count as self-limited where a longer dose of the precursor, or of a co-reactant with Al or Zn, was found to raise the deposit steeply, to several layers. All four functionals put every checked deposition from a halide, a carbonyl or RuO4 too far uphill, by about half of its enthalpy's mean size, so a lack of growth, or etching, may be false even where they agree. This model missed our pass mark against published processes (70% of each outcome right, and temperatures within 50 K, better than guessing their median and 75% in order). So did an earlier version, whose cases guided its changes. It ran at its own doses, on flat faces, and is fitted to no case, but wasn't built blind to any. Growth counted, self-limited or not, at any temperature that the paper tried, unless one foreign solid stayed favoured. The figures are rev-vdW-DF2's. Its new cases are too few for a pass. Of 6 processes that grew the metal, it grew it in 3, but all of those are just old cases with one more dose. In 6 that grew an oxide or a nitride, it grew no metal, but nothing else either. For 7 precursors, its temperatures of decomposition were a mean 219 K from the published ones (42% of the absolute temperature; +162 K with its sign), or 120 K (23%; +40 K) if their carbon can become graphite, against 85 K for guessing their median. Many of the published ones are only upper bounds, and one is disputed. On the old cases, which are no test of the changes, it grew the metal in 19 of the 24 that did (RPBE in 4, and rev-vdW-DF2 in 2 if every adsorbate crowds every other), and wrongly in 3 of the 11 that didn't. It was off by 78 K (16%; +58 K) in 18 lowest reported temperatures of growth, against 47 K for guessing, and by 267 K (50%; +255 K) in 8 of decomposition, or 126 K (24%; +37 K) with graphite, against 86 K. Temperatures outside 50 to 650 °C count as those ends, and without graphite 9 of the 15 precursors didn't decompose below 650 °C. Most of the processes that grew the metal burn the ligands of Ru, Rh or Ir, and none confirms the model's growth from a chloride, or of a silicide or an aluminide. The model also missed our pass mark on published processes for Co, Cu, Ni, Pt, W and four nitrides, with no silicide or aluminide among them. They were listed beforehand, but the model was then changed after runs on closely related cycles, and a few weren't calculated. In rev-vdW-DF2 it grew the metal in 13 of 15 that did (7 if every adsorbate crowds every other, and 4 in RPBE), though two of those were only a Cu precursor's own decomposition. The count stayed at 13 until more of nitrogen's steps were added, which made it 14, but that came after these results had been seen, so the gain is no test. It grew the metal in just 2 of 12 more that had been set aside as poorer tests. It grew a conducting nitride in 2 of 10 that did, and only from 450 °C. Of 28 that gave an oxide, another nitride or nothing, it wrongly grew the conductor in 11 (4 with that crowding), and nothing in 14. With O₂ or O₃ as the only co-reactant, all 12 processes of Co, Cu, Ni and W really gave oxides, but it gave the metal in 7. It was off by a mean 122 K (23% of the absolute temperature; +89 K with its sign) in 11 lowest reported temperatures of growth, most of all on the nitrides, against 79 K for guessing their median. In 11 temperatures of decomposition, many only bounds and none on Cu or Ni, it was off by 264 K (51%; +264 K), or 135 K (26%; +84 K) with graphite, against 66 K. Those figures count as 650 °C the 2 that didn't grow below that, and the 7 that didn't decompose (1 with graphite)."], "members": [{"member": "NiAl(100)", "note": "No temperature can be given in RPBE. With shared crowding, none. The precursor's carbon has no sink in the model's main runs, so any that stays shuts the face, and limits the growth by assumption. A lack of deposition by the precursor alone, or a window's upper end, is therefore no sign that it's stable. In the other limit, if its carbon can also become graphite with no barrier, which may be too easy, the precursor alone first goes on depositing at 400 °C in rev-vdW-DF2. Only bare C atoms and chains become graphite, so any other fragments can jam the face, and delay that by over 100 K.", "rev-vdW-DF2": 673.0, "r²SCAN+rVV10": 723.0, "optB88-vdW": 673.0}, {"member": "NiAl(110)", "note": "No temperature can be given in RPBE. Any metal from the precursor by itself grows at this compound face's rates, though it would soon cover the face, so such growth may be false. The precursor's carbon has no sink in the model's main runs, so any that stays shuts the face, and limits the growth by assumption. A lack of deposition by the precursor alone, or a window's upper end, is therefore no sign that it's stable. In the other limit, if its carbon can also become graphite with no barrier, which may be too easy, the precursor alone first goes on depositing at 225 °C in rev-vdW-DF2. Only bare C atoms and chains become graphite, so any other fragments can jam the face, and delay that by over 100 K.", "rev-vdW-DF2": 498.0, "r²SCAN+rVV10": 623.0, "optB88-vdW": 523.0}, {"member": "Ni₂Al₃(10-11)", "note": "No temperature can be given in RPBE. With shared crowding, none. The precursor's carbon has no sink in the model's main runs, so any that stays shuts the face, and limits the growth by assumption. A lack of deposition by the precursor alone, or a window's upper end, is therefore no sign that it's stable. In the other limit, if its carbon can also become graphite with no barrier, which may be too easy, the precursor alone first goes on depositing at 400 °C in rev-vdW-DF2. Only bare C atoms and chains become graphite, so any other fragments can jam the face, and delay that by over 100 K.", "rev-vdW-DF2": 673.0, "r²SCAN+rVV10": 723.0, "optB88-vdW": 673.0}], "agreement": {"margin": 25.0, "all methods": {"on_each_member's_sign": {"agree": 3, "disagree": 0}, "on_each_pair's_order": {"agree": 2, "disagree": 0, "too_close_to_tell": 1}}, "r²SCAN+rVV10 against rev-vdW-DF2": {"on_each_member's_sign": {"agree": 3, "disagree": 0}, "on_each_pair's_order": {"agree": 2, "disagree": 0, "too_close_to_tell": 1}, "mean_difference": 75.0, "mean_absolute_difference_as_percent_of_the_mean_size": 12.2, "mean_absolute_difference_in_changes_between_members_as_percent_of_their_mean_size": 42.9}, "optB88-vdW against rev-vdW-DF2": {"on_each_member's_sign": {"agree": 3, "disagree": 0}, "on_each_pair's_order": {"agree": 2, "disagree": 0, "too_close_to_tell": 1}, "mean_difference": 8.33, "mean_absolute_difference_as_percent_of_the_mean_size": 1.4, "mean_absolute_difference_in_changes_between_members_as_percent_of_their_mean_size": 14.3}}}, {"quantity": "the width of the film's window of self-limited growth up to 400 °C, in K (25 for each temperature in it)", "methods_and_checks": ["Our own mean-field simulations of thermal ALD on one face of the film, every 25 °C from 50 to 650 °C, with rate constants from plane-wave DFT: rev-vdW-DF2's structures and vibrations, and each functional's single points. Doses are 10 Pa of the precursor for 2 s and 100 Pa of each co-reactant for 10 s. optB88-vdW is close kin to rev-vdW-DF2, and RPBE has no dispersion, which can give a molecule a false barrier to landing. The model has only the film's own surface and buries free carbon only where a quantity says so, so it can miss the decomposition that ends a real window. It assumes that by-products never return, so that an uphill cycle can run, that a dose of Si or B limits itself, and that just one layer of a compound film can react in a cycle, and mixes freely. It also assumes that H and a co-reactant's own species don't crowd the precursor's, though in DFT's layers they do. Many windows rest on that, so a note gives rev-vdW-DF2's value with shared crowding where it differs. Each cycle has its own list of steps, whose choice can change a carbon-bearing precursor's growth hundreds of times, and decide whether there is any. A full layer can jam, since a step's products need their whole size in it, which can give a false lack of growth. Growth can be very sensitive to those sizes: making one residue 7% smaller cut one cycle's a hundredfold, and giving fragments that differ only in H their own sizes, in place of one, moved some onsets by over 200 K, in several functionals alike. Growth counts as the film's where it's near its composition, the precursor doesn't go on depositing with its residues, and no one foreign solid stays favoured, with over one atom a nm² of its foreign elements on the face, through all the doses (in unlimited growth, the precursor's) of the last cycle, or of most of the last ones where they swing. One usually is after some dose, so a real film may be impure. Growth doesn't count as self-limited where a longer dose of the precursor, or of a co-reactant with Al or Zn, was found to raise the deposit steeply, to several layers. All four functionals put every checked deposition from a halide, a carbonyl or RuO4 too far uphill, by about half of its enthalpy's mean size, so a lack of growth, or etching, may be false even where they agree. This model missed our pass mark against published processes (70% of each outcome right, and temperatures within 50 K, better than guessing their median and 75% in order). So did an earlier version, whose cases guided its changes. It ran at its own doses, on flat faces, and is fitted to no case, but wasn't built blind to any. Growth counted, self-limited or not, at any temperature that the paper tried, unless one foreign solid stayed favoured. The figures are rev-vdW-DF2's. Its new cases are too few for a pass. Of 6 processes that grew the metal, it grew it in 3, but all of those are just old cases with one more dose. In 6 that grew an oxide or a nitride, it grew no metal, but nothing else either. For 7 precursors, its temperatures of decomposition were a mean 219 K from the published ones (42% of the absolute temperature; +162 K with its sign), or 120 K (23%; +40 K) if their carbon can become graphite, against 85 K for guessing their median. Many of the published ones are only upper bounds, and one is disputed. On the old cases, which are no test of the changes, it grew the metal in 19 of the 24 that did (RPBE in 4, and rev-vdW-DF2 in 2 if every adsorbate crowds every other), and wrongly in 3 of the 11 that didn't. It was off by 78 K (16%; +58 K) in 18 lowest reported temperatures of growth, against 47 K for guessing, and by 267 K (50%; +255 K) in 8 of decomposition, or 126 K (24%; +37 K) with graphite, against 86 K. Temperatures outside 50 to 650 °C count as those ends, and without graphite 9 of the 15 precursors didn't decompose below 650 °C. Most of the processes that grew the metal burn the ligands of Ru, Rh or Ir, and none confirms the model's growth from a chloride, or of a silicide or an aluminide. The model also missed our pass mark on published processes for Co, Cu, Ni, Pt, W and four nitrides, with no silicide or aluminide among them. They were listed beforehand, but the model was then changed after runs on closely related cycles, and a few weren't calculated. In rev-vdW-DF2 it grew the metal in 13 of 15 that did (7 if every adsorbate crowds every other, and 4 in RPBE), though two of those were only a Cu precursor's own decomposition. The count stayed at 13 until more of nitrogen's steps were added, which made it 14, but that came after these results had been seen, so the gain is no test. It grew the metal in just 2 of 12 more that had been set aside as poorer tests. It grew a conducting nitride in 2 of 10 that did, and only from 450 °C. Of 28 that gave an oxide, another nitride or nothing, it wrongly grew the conductor in 11 (4 with that crowding), and nothing in 14. With O₂ or O₃ as the only co-reactant, all 12 processes of Co, Cu, Ni and W really gave oxides, but it gave the metal in 7. It was off by a mean 122 K (23% of the absolute temperature; +89 K with its sign) in 11 lowest reported temperatures of growth, most of all on the nitrides, against 79 K for guessing their median. In 11 temperatures of decomposition, many only bounds and none on Cu or Ni, it was off by 264 K (51%; +264 K), or 135 K (26%; +84 K) with graphite, against 66 K. Those figures count as 650 °C the 2 that didn't grow below that, and the 7 that didn't decompose (1 with graphite)."], "members": [{"member": "NiAl(100)", "note": "The precursor's carbon has no sink in the model's main runs, so any that stays shuts the face, and limits the growth by assumption. A lack of deposition by the precursor alone, or a window's upper end, is therefore no sign that it's stable. In the other limit, if its carbon can also become graphite with no barrier, which may be too easy, the precursor alone first goes on depositing at 400 °C in rev-vdW-DF2. Only bare C atoms and chains become graphite, so any other fragments can jam the face, and delay that by over 100 K.", "rev-vdW-DF2": 0.0, "r²SCAN+rVV10": 0.0, "optB88-vdW": 0.0, "RPBE": 0.0}, {"member": "NiAl(110)", "note": "Any metal from the precursor by itself grows at this compound face's rates, though it would soon cover the face, so such growth may be false. The precursor's carbon has no sink in the model's main runs, so any that stays shuts the face, and limits the growth by assumption. A lack of deposition by the precursor alone, or a window's upper end, is therefore no sign that it's stable. In the other limit, if its carbon can also become graphite with no barrier, which may be too easy, the precursor alone first goes on depositing at 225 °C in rev-vdW-DF2. Only bare C atoms and chains become graphite, so any other fragments can jam the face, and delay that by over 100 K. Growth counts as self-limited at 375 °C in rev-vdW-DF2, though it's unlimited at a lower temperature. Only thresholds tell the two apart, so it may still rise in step with the dose. In rev-vdW-DF2 at 325 to 400 °C a dose converts or removes nearly all of the main solid in the one layer within reach, so with a deeper reach it might go on.", "rev-vdW-DF2": 0.0, "r²SCAN+rVV10": 25.0, "optB88-vdW": 0.0, "RPBE": 0.0}, {"member": "Ni₂Al₃(10-11)", "note": "The precursor's carbon has no sink in the model's main runs, so any that stays shuts the face, and limits the growth by assumption. A lack of deposition by the precursor alone, or a window's upper end, is therefore no sign that it's stable. In the other limit, if its carbon can also become graphite with no barrier, which may be too easy, the precursor alone first goes on depositing at 400 °C in rev-vdW-DF2. Only bare C atoms and chains become graphite, so any other fragments can jam the face, and delay that by over 100 K.", "rev-vdW-DF2": 0.0, "r²SCAN+rVV10": 0.0, "optB88-vdW": 0.0, "RPBE": 0.0}], "agreement": {"margin": 25.0, "all methods but RPBE": {"on_each_member's_sign": {"agree": 0, "disagree": 0, "too_close_to_tell": 3}, "on_each_pair's_order": {"agree": 0, "disagree": 0, "too_close_to_tell": 3}}, "all methods": {"on_each_member's_sign": {"agree": 0, "disagree": 0, "too_close_to_tell": 3}, "on_each_pair's_order": {"agree": 0, "disagree": 0, "too_close_to_tell": 3}}, "r²SCAN+rVV10 against rev-vdW-DF2": {"on_each_member's_sign": {"agree": 0, "disagree": 0, "too_close_to_tell": 3}, "on_each_pair's_order": {"agree": 0, "disagree": 0, "too_close_to_tell": 3}, "mean_difference": 8.33, "mean_absolute_difference_as_percent_of_the_mean_size": null, "mean_absolute_difference_in_changes_between_members_as_percent_of_their_mean_size": null}, "optB88-vdW against rev-vdW-DF2": {"on_each_member's_sign": {"agree": 0, "disagree": 0, "too_close_to_tell": 3}, "on_each_pair's_order": {"agree": 0, "disagree": 0, "too_close_to_tell": 3}, "mean_difference": 0.0, "mean_absolute_difference_as_percent_of_the_mean_size": null, "mean_absolute_difference_in_changes_between_members_as_percent_of_their_mean_size": null}, "RPBE against rev-vdW-DF2": {"on_each_member's_sign": {"agree": 0, "disagree": 0, "too_close_to_tell": 3}, "on_each_pair's_order": {"agree": 0, "disagree": 0, "too_close_to_tell": 3}, "mean_difference": 0.0, "mean_absolute_difference_as_percent_of_the_mean_size": null, "mean_absolute_difference_in_changes_between_members_as_percent_of_their_mean_size": null}}}]}